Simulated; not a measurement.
{"model": "It's a periodic stack at 0 K, which starts as one domain with abrupt, coherent interfaces, though the search may move their outermost anions. One slab of the electrode joins the film's top to the next image's bottom, which shorts the capacitor. The cell's area is 45.3 Å², each plane has 4 of the film's cations, and the electrodes are strained onto it. The alloy is one ordered arrangement, with the same composition in every layer, so its gap can differ from a random alloy's. Unless a change is named, the film starts stoichiometric, with each face ending in a whole plane of O, one for each outermost cation. Its polar axis is at about 55° to its normal. Polarisation is counted from the cubic fluorite's, with every O kept between its two planes of cations.", "method": "Plane-wave PAW DFT in VASP 6.6.1 at 520 eV, with 4 irreducible k-points, Gaussian smearing of 0.15 eV and no spin. For each face the learned potential PET-MAD proposed structures, from a basin-hopping search of the registry and the outermost atoms' places, at one orientation of the electrode. Where it found several low ones, they were ranked by three DFT steps each, in a film of 4 cation planes whose middle was held as in the bulk. The whole stack's atoms and its third cell vector were then relaxed in r²SCAN+rVV10, with PET-MAD proposing the steps. Every other method is a single point on that structure. In that relaxed stack PET-MAD tried 2 anions to take. After three DFT steps its best starts had 0.00 eV (where the defect left its sort of site), 0.07 eV (where the defect left its sort of site), 1.46 eV (from the unrelaxed site) (where the defect left its sort of site), 0.00 eV (where the defect left its sort of site) and 0.08 eV (where the defect left its sort of site) over the one that was relaxed in r²SCAN+rVV10, as a neutral cell. The defect repeats every 45 Å² (2.2×10¹⁴ cm⁻²), with its nearest image 7.1 Å away. A defect can trade electrons with the electrodes, and a charged one is then a sheet of charge, which can cost more than a dilute one would. The O goes to O₂ at 0 K, with no zero-point energy or correction of the molecule's binding. Where atoms took each other's sites, the defect is given where it ended. The emptied site is carried with the cation planes beside it. The bands' shifts are those of the electrostatic potential at the cations. A barrier is the distance from the Fermi level to the film's band edge, extrapolated to its outermost cations along the straight line of the electrostatic potential at its middle's atoms, whose slope is the field. In a polar (001) fluorite that line is fitted with a tail from each face, which falls to 31% a plane, so its field is the one that the middle would have without the faces' distortions. r²SCAN+rVV10's edges are those of a crystal that repeats the film's middle, on a Γ-centred mesh and without spin–orbit coupling. A layer's offset is null where it lacks a fifth or more of the bulk's anions.", "known_errors": "These energies have no measured values to be checked against. Faces of nearly the same energy can have very different barriers, and the search can miss a lower one. Between HfO₂, Hf₀.₅Zr₀.₅O₂ and ZrO₂ on one electrode, beyond the usual shift between those films, 30% of the barriers differed by over 0.25 eV (14% of their mean), and the worst by 2.5 eV, which can reverse the change on switching. So such a difference may come from the face that was found, and not from the film or electrode.", "numerical_checks": "The relaxation took 7 DFT points, and left a largest force of 0.026 eV/Å. A single point with spin ended with no moment over 0.05 µB.", "doubts": ["Some of these results are doubtful; see the notes after them."], "the_film's_bulk": {"lattice": "stress-free", "atoms_in_its_cell": 12, "that_cell's_r²SCAN+rVV10_edges_A": [5.245, 5.035, 5.057], "angles_deg": [90.0, 90.0, 90.0], "gaps_eV": {"r²SCAN+rVV10": 4.59, "PBEsol": 4.03, "LDA": 3.97, "RPBE": 4.14, "TASK": 5.33, "HSE06": 5.75}, "the_polar_phase's_r²SCAN+rVV10_polarisation_across_the_film_uC_per_cm2": 31.9, "its_PBEsol_optical_permittivity": 5.31}, "the_electrodes": {"crystal": "fcc Pt", "face": "Pt(111)", "r²SCAN+rVV10_bulk_a_b_c_A": [3.935, 3.935, 3.935], "principal_strains_to_fit_the_film_percent": [-0.5, -3.1], "atomic_planes": 5, "atoms_in_its_first_plane": {"Pt": 7}}, "without_the_defect": {"outcome": "It stays polar, with 100% of the bulk's polarisation across its middle.", "r²SCAN+rVV10_barriers_at_the_bottom_and_top_eV": {"for_electrons": [2.4, 2.41], "for_holes": [2.19, 2.18]}, "r²SCAN+rVV10_upward_field_MV_per_cm": 0.1}, "r²SCAN+rVV10_surroundings": {"the_emptied_site": {"height_above_the_bottom_cation_plane_A": -1.07, "its_nearest_atoms_before_A": "Pt 2.02; Zr 2.08; Hf 2.08; O 2.46; O 2.65; O 2.71; O 2.75; O 2.94", "and_after_A": "Pt 1.50; Hf 2.13; Zr 2.15; O 2.21; O 2.60; O 2.62; O 2.79"}, "electrons_that_the_electrode's_own_atoms_gain_at_the_bottom_and_top_by_Bader": [0.96, 0.0], "cation_planes_from_the_bottom": {"height_A": [0.0, 2.95, 5.9, 8.85, 11.8, 14.73], "cations'_offset_above_their_layer's_anions_A": [0.09, 0.17, 0.18, 0.18, 0.18, 0.24], "that_offset_in_the_bulk_A": [0.17, 0.17, 0.17, 0.17, 0.17, 0.17], "states_at_the_Fermi_level_per_eV_and_cation": [0.037, 0.0023, 0.00013, 0.00015, 0.0024, 0.042], "cations'_mean_Bader_charge_e": [2.58, 2.67, 2.67, 2.67, 2.67, 2.58], "that_offset_without_the_defect_A": [0.13, 0.17, 0.17, 0.17, 0.17, 0.23], "the_defect's_shift_of_the_bands_against_the_Fermi_level_eV": [-0.24, -0.28, -0.19, -0.14, -0.11, -0.08]}}, "r²SCAN+rVV10_structure": {"formula": "O47Hf12Zr12Pt35", "cell_A": [[-3.486, 6.227, 0.0], [-7.27, 0.0, 0.0], [-2.518, -3.228, 29.933]], "only_these_atoms_are_printed": "those within 4.5 Å of the defect", "the_emptied_site_x_y_z_A": [-8.31, 4.01, -1.07], "atoms_x_y_z_A": "Pt -9.34 5.01 -5.27; Pt -7.34 3.25 -5.23; Pt -10.35 5.91 -2.93; Pt -5.77 4.98 -2.85; Pt -6.32 2.34 -2.83; Pt -1.67 1.43 -2.82; Pt -3.68 3.24 -2.79; Pt -4.29 0.54 -2.74; Pt -8.35 4.11 -2.56; O -1.56 1.05 -0.78; O -3.78 3.65 -0.67; O -6.09 0.72 -0.29; O -5.98 4.78 -0.21; Hf -3.93 5.68 -0.17; Zr -7.72 5.83 -0.08; Zr -5.62 2.68 0.05; Hf -2.13 2.70 0.20; O -3.83 1.50 0.59; O -9.27 4.75 0.78; O -7.46 2.60 0.97; O -7.22 5.75 2.16; O -2.31 2.72 2.30; Zr -9.08 4.78 2.97"}, "notes_on_the_results": {"doubts": ["In this stack, the bottom electrode's planes 1 and 2, counted from the film, slid over the next by up to 0.8 Å, out of its crystal's stacking.", "In this stack, the top electrode's planes 1 and 2, counted from the film, slid over the next by up to 0.8 Å, out of its crystal's stacking.", "In the capacitor that it's compared with, the bottom electrode's planes 1 and 2, counted from the film, slid over the next by up to 0.7 Å, out of its crystal's stacking.", "In the capacitor that it's compared with, the top electrode's planes 1 and 2, counted from the film, slid over the next by up to 0.7 Å, out of its crystal's stacking.", "The vacancy has moved from the sort of site that it was made on, which a neighbour filled, so its energy and surroundings are those of the site where it ended.", "At one face or both, the electrode's atoms moved by a median of up to 0.4 Å against the film, so the energy includes its sliding or rearranging."]}, "run_times": ["r²SCAN+rVV10 relaxation of the film's bulk crystal in VASP (12 atoms): 830 s on 32 vCPUs (AMD EPYC).", "r²SCAN+rVV10, PBEsol, LDA, RPBE, TASK band edges of the film's bulk crystal in VASP (12 atoms): 117 s on 32 vCPUs (AMD EPYC).", "HSE06 band edges of the film's bulk crystal in VASP (12 atoms): 3,415 s on 32 vCPUs (AMD EPYC).", "r²SCAN+rVV10 Berry phases and PBEsol optical permittivity of the film's bulk crystal in VASP (12 atoms): 938 s on 32 vCPUs (AMD EPYC).", "r²SCAN+rVV10 relaxation of an electrode's bulk crystal in VASP (4 atoms): 309 s on 16 vCPUs (AMD EPYC).", "r²SCAN+rVV10 relaxation and single points of a molecule in VASP (2 atoms): 313 s on 16 vCPUs (AMD EPYC).", "search for an interface's structure with the learned potential PET-MAD, 2 runs (71 atoms): 346 to 408 s each on 32 vCPUs (AMD EPYC, Intel Xeon).", "first relaxation of a capacitor with the learned potential PET-MAD, 4 runs (83 to 107 atoms): 16 to 18 s each on 8 vCPUs (AMD EPYC).", "r²SCAN+rVV10 relaxation of a capacitor in VASP, with steps from PET-MAD, 13 runs (83 to 107 atoms): 1,013 to 4,706 s each on 32 vCPUs (AMD EPYC, Intel Xeon).", "search for a defect's site with the learned potential PET-MAD, 2 runs (107 atoms): 155 to 204 s each on 32 vCPUs (AMD EPYC).", "r²SCAN+rVV10 single point of a capacitor in VASP, with Bader charges by critic2, 2 runs (106 to 107 atoms): 837 to 1,042 s each on 32 vCPUs (AMD EPYC).", "PBEsol, LDA, RPBE single points of a capacitor in VASP, 2 runs (106 to 107 atoms): 1,017 to 1,374 s each on 32 vCPUs (AMD EPYC, Intel Xeon).", "PBEsol single point of a capacitor in VASP, 2 runs (106 to 107 atoms): 1,049 to 1,245 s each on 32 vCPUs (AMD EPYC, Intel Xeon).", "r²SCAN+rVV10 single point of a capacitor with spin in VASP, 2 runs (106 to 107 atoms): 2,037 to 2,291 s each on 32 vCPUs (AMD EPYC, Intel Xeon).", "TASK single point of a capacitor in VASP (107 atoms): 1,055 s on 32 vCPUs (AMD EPYC).", "r²SCAN+rVV10 band edges and Berry phase of a crystal that repeats the film's middle in VASP (12 atoms): 81 s on 32 vCPUs (AMD EPYC)."]}